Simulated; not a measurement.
{"formula": "BaAl2(P2O7)2", "space_group": "P-1", "property": "dielectric response", "method": {"name": "r²SCAN perturbation theory, at 0 K", "program": "dft", "known_error": "In our tests against measurements, in r²SCAN, electronic permittivities of main-group and closed-shell compounds were typically 4% too high (65 crystals), and static ones under 20 were 4% off (85, mostly measured at room temperature)."}, "notes": ["The indices and the reflectance, at normal incidence, hold well below the gap and above the vibrations, and the polarisability is by Clausius and Mossotti's relation. A single permittivity is a mean over directions, and the single index and the reflectance follow from the mean electronic permittivity. The principal indices are listed lowest first, and the birefringence is their spread.", "Tensors have x along a and y in the plane of a and b, and a Born tensor is that of the atom at its site's listed position, with a row for each direction of the field. An element's sites are numbered in the structure's order.", "The listed frequencies are harmonic, at Γ and transverse, with each degenerate set given once. Stability away from Γ wasn't calculated.", "The remaining notes are on the crystal's structure and ground state.", "The gap in r²SCAN is typically 20 to 30% too narrow, by our tests."], "values": {"static_permittivity": 6.6, "electronic_permittivity": 2.53, "ionic_permittivity": 4.07, "refractive_index": 1.59, "principal_refractive_indices": [1.575, 1.59, 1.607], "birefringence": 0.032, "reflectance_below_the_gap": 0.052, "electronic_polarisability_Å3_per_formula_unit": 21.5, "static_permittivity_tensor": [[7.12, 0.44, -0.59], [0.44, 6.86, -0.47], [-0.59, -0.47, 5.83]], "electronic_permittivity_tensor": [[2.51, 0.03, 0.02], [0.03, 2.57, -0.01], [0.02, -0.01, 2.51]], "born_charges_e": [{"site": "Ba", "mean": 2.67, "tensor": [[2.69, 0.08, 0.43], [0.07, 2.98, -0.04], [0.43, 0.08, 2.34]]}, {"site": "Al", "mean": 3.34, "tensor": [[3.33, -0.31, -0.17], [-0.16, 3.27, -0.01], [0.27, 0.06, 3.42]]}, {"site": "P1", "mean": 3.4, "tensor": [[3.73, 0.43, -0.43], [0.2, 3.29, -0.13], [-0.22, 0.05, 3.17]]}, {"site": "P2", "mean": 3.5, "tensor": [[3.01, 0.18, 0.24], [0.26, 3.72, 0.27], [-0.36, -0.28, 3.79]]}, {"site": "O1", "mean": -1.63, "tensor": [[-2.34, -0.49, -0.21], [-0.48, -1.39, -0.06], [-0.28, -0.05, -1.18]]}, {"site": "O2", "mean": -1.65, "tensor": [[-1.38, 0.25, 0.25], [0.22, -1.43, -0.35], [0.13, -0.48, -2.16]]}, {"site": "O3", "mean": -1.65, "tensor": [[-1.82, -0.86, 0.41], [-0.83, -1.76, 0.54], [0.44, 0.61, -1.36]]}, {"site": "O4", "mean": -1.67, "tensor": [[-1.57, 0.36, -0.45], [0.24, -1.94, 0.11], [-0.42, 0.13, -1.49]]}, {"site": "O5", "mean": -1.61, "tensor": [[-2.18, 0.3, 0.19], [0.36, -1.56, 0.16], [0.15, 0.13, -1.1]]}, {"site": "O6", "mean": -1.72, "tensor": [[-1.17, 0.08, -0.16], [0.15, -2.5, -0.57], [-0.11, -0.37, -1.5]]}, {"site": "O7", "mean": -1.64, "tensor": [[-0.96, 0.03, 0.1], [0.01, -1.2, 0.07], [0.17, 0.16, -2.77]]}], "infrared_active_frequencies_cm-1": [63, 113, 135, 200, 218, 248, 265, 289, 310, 328, 362, 371, 400, 421, 437, 453, 512, 539, 567, 593, 610, 643, 777, 936, 1026, 1053, 1094, 1128, 1171, 1263], "permittivity_that_each_adds": [0.76, 0.59, 0.3, 0.02, 0.02, 0.02, 0.04, 0.03, 0.05, 0.04, 0.07, 0.23, 0.4, 0.28, 0.12, 0.2, 0.05, 0.06, 0.18, 0.07, 0.04, 0.01, 0.04, 0.15, 0.01, 0.06, 0.12, 0.06, 0.07, 0.04], "other_optical_frequencies_cm-1": [121, 138, 165, 198, 199, 226, 258, 294, 306, 340, 353, 362, 394, 448, 460, 466, 544, 550, 574, 585, 629, 650, 792, 935, 1029, 1067, 1102, 1131, 1149, 1216], "highest_polar_longitudinal_frequency_cm-1": 1314}, "structure": {"cell": {"a": 6.041, "b": 6.088, "c": 7.778, "alpha": 96.59, "beta": 102.3, "gamma": 104.67}, "sites": [["Ba", "1a", 0, 0, 0], ["Al", "2i", 0.3775, 0.6907, 0.2293], ["P", "2i", 0.1808, 0.4648, 0.8073], ["P", "2i", 0.4881, 0.2444, 0.3372], ["O", "2i", 0.0747, 0.6762, 0.2627], ["O", "2i", 0.2259, 0.6382, 0.9772], ["O", "2i", 0.2464, 0.6144, 0.6593], ["O", "2i", 0.3238, 0.3692, 0.2371], ["O", "2i", 0.3328, 0.3001, 0.8288], ["O", "2i", 0.4293, 0.0077, 0.2225], ["O", "2i", 0.4789, 0.2409, 0.5271]], "relaxed_in": "r²SCAN", "starting_structure": "a guess, made by putting other elements into another crystal's structure, and relaxing or resizing it with learned potentials"}, "ground_state": {"method": "r²SCAN", "program": "dft", "energy_above_hull_meV_per_atom": 0, "magnetic_order": "none"}, "notes_on_the_results": {"notes": ["Of the 4.07 that the ions add to the mean permittivity, 0.76 comes from the vibration at 63 cm⁻¹ (kinetic energy 74% Ba and 14% O), 0.59 from that at 113 cm⁻¹ (74% Ba and 17% O) and 0.40 from that at 400 cm⁻¹ (58% Al and 33% O). The polar vibrations' mean frequency, weighted by what each adds and taken over inverse squares, is 124 cm⁻¹.", "The lowest optical vibration's kinetic energy is 74% Ba and 14% O, and the highest one's 64% O and 36% P.", "The structure's symmetry forbids piezoelectricity."]}, "run_times": {"this_property": ["r²SCAN DFPT Γ-point phonons, permittivity and Born charges with their ground state (21 atoms, 45 k-points, further k-points of its own for the field's response): 46 s on 16 vCPUs (AMD EPYC)."]}}